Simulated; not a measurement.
{"series": "Selective deposition: each precursor on a layer of BuPO₃H₂ [butylphosphonic acid] on bare Mo(110)", "what_changes": "the precursor", "about": "These values are gathered from the members' own records, and the series may have further members that aren't given here. A pair of members is compared in the methods that have both. The methods disagree on it if two put it in opposite orders, each by more than any stated margin, and it's otherwise too close to tell if one is within that margin. Signs are counted likewise. A percentage is null where the mean size is within the margin. Agreement between methods doesn't show that they're right.", "quantities": [{"quantity": "the whole precursor's adsorption energy on the full layer, in eV", "methods_and_checks": ["Plane-wave PAW DFT on slabs in the DFT code. Learned potentials proposed the structures, r²SCAN+rVV10 converged them, and any other method is a single point on those. Energies have no zero-point terms. Each member has the fastest of its searched reactions, by transition-state theory at 250 °C and 10 Pa, so the sort can change along the series. A product can fall back until its by-product leaves, or until a further step uses it up, which is assumed to take a second. An H atom that splits off an arriving molecule on a metal is assumed not to return. The layer is one packing in a small periodic cell, on an ideal slab, and a missing molecule repeats in every cell. A real layer has a range of gaps, and boundaries and dirt, and can spread aside to make room. A co-reactant can also change it, as by hydrolysing a silane's remaining ligands. So these numbers don't say whether a real film grows. No barrier in a layer has been checked against a measurement. Forty cases on layers were searched again, from another seed and with twice the effort. In r²SCAN+rVV10, 76 bound states moved by 0.06 eV on average (5% of the binding), and three were lower by 0.2 to 0.9 eV. 126 reactions' tops moved by 0.15 eV (13% of their mean distance from the gas's level): 12 were lower by 0.2 to 1.3 eV, and 14 higher by 0.2 to 1.0. So the fastest rate at 250 °C moved over a hundredfold on 17 of 75 faces. Both searches share their potentials and their rules for sites, and can miss the same path. These are calculated steps on ideal slabs, and no forecast of whether or where a film grows, even where the methods agree. A rule that we built on such steps called 22 of 50 published cases of selective deposition rightly (44%), where always saying “no selectivity” gets 25."], "members": [{"member": "MoCl₅ [molybdenum pentachloride]", "note": "It's held by a transfer of charge, with no bond, and so this depends on its coverage.", "r²SCAN+rVV10": -1.65, "rev-vdW-DF2": -1.32, "optB88-vdW": -1.53}, {"member": "MoF₆ [molybdenum hexafluoride]", "note": "It's held by a transfer of charge, with no bond, and so this depends on its coverage.", "r²SCAN+rVV10": -1.52, "rev-vdW-DF2": -1.3, "optB88-vdW": -1.47}, {"member": "MoOCl₄ [tetrachlorooxomolybdenum]", "note": "It's held by a transfer of charge, with no bond, and so this depends on its coverage.", "r²SCAN+rVV10": -1.95, "rev-vdW-DF2": -1.63, "optB88-vdW": -1.84}, {"member": "MoO₂Cl₂ [dichlorodioxomolybdenum]", "note": "It's held by a transfer of charge, with no bond, and so this depends on its coverage.", "r²SCAN+rVV10": -0.76, "rev-vdW-DF2": -0.65, "optB88-vdW": -0.79}]}, {"quantity": "the energy of the fastest reaction's top on the full layer, from the reactants, in eV"}, {"quantity": "the whole precursor's adsorption energy on the layer with one molecule missing, in eV", "methods_and_checks": ["Plane-wave PAW DFT on slabs in the DFT code. Learned potentials proposed the structures, r²SCAN+rVV10 converged them, and any other method is a single point on those. Energies have no zero-point terms. Each member has the fastest of its searched reactions, by transition-state theory at 250 °C and 10 Pa, so the sort can change along the series. A product can fall back until its by-product leaves, or until a further step uses it up, which is assumed to take a second. An H atom that splits off an arriving molecule on a metal is assumed not to return. The layer is one packing in a small periodic cell, on an ideal slab, and a missing molecule repeats in every cell. A real layer has a range of gaps, and boundaries and dirt, and can spread aside to make room. A co-reactant can also change it, as by hydrolysing a silane's remaining ligands. So these numbers don't say whether a real film grows. No barrier in a layer has been checked against a measurement. Forty cases on layers were searched again, from another seed and with twice the effort. In r²SCAN+rVV10, 76 bound states moved by 0.06 eV on average (5% of the binding), and three were lower by 0.2 to 0.9 eV. 126 reactions' tops moved by 0.15 eV (13% of their mean distance from the gas's level): 12 were lower by 0.2 to 1.3 eV, and 14 higher by 0.2 to 1.0. So the fastest rate at 250 °C moved over a hundredfold on 17 of 75 faces. Both searches share their potentials and their rules for sites, and can miss the same path. These are calculated steps on ideal slabs, and no forecast of whether or where a film grows, even where the methods agree. A rule that we built on such steps called 22 of 50 published cases of selective deposition rightly (44%), where always saying “no selectivity” gets 25."], "members": [{"member": "MoCl₅ [molybdenum pentachloride]", "note": "It's held by a transfer of charge, with no bond, and so this depends on its coverage.", "r²SCAN+rVV10": -2.31, "rev-vdW-DF2": -1.84, "optB88-vdW": -2.13}, {"member": "MoF₆ [molybdenum hexafluoride]", "note": "It's held by a transfer of charge, with no bond, and so this depends on its coverage.", "r²SCAN+rVV10": -2.15, "rev-vdW-DF2": -1.74, "optB88-vdW": -2.0}, {"member": "MoOCl₄ [tetrachlorooxomolybdenum]", "note": "It's held by a transfer of charge, with no bond, and so this depends on its coverage.", "r²SCAN+rVV10": -2.65, "rev-vdW-DF2": -2.18, "optB88-vdW": -2.47}, {"member": "MoO₂Cl₂ [dichlorodioxomolybdenum]", "note": "It's held by a transfer of charge, with no bond, and so this depends on its coverage. ", "r²SCAN+rVV10": -1.17, "rev-vdW-DF2": -0.96, "optB88-vdW": -1.19}]}, {"quantity": "the energy of the fastest reaction's top on the layer with one molecule missing, from the reactants, in eV"}]}